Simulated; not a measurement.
{"series": "Tensile strength of the (101)[010] symmetric tilt boundary in C11b crystals", "what_changes": "the crystal", "about": "These values are gathered from the members' own records, and the series may have further members that aren't given here. A pair of members is compared in the methods that have both. The methods disagree on it if two put it in opposite orders, each by more than any stated margin, and it's otherwise too close to tell if one is within that margin. Signs are counted likewise. A percentage is null where the mean size is within the margin. Agreement between methods doesn't show that they're right.", "quantities": [{"quantity": "the ideal tensile strength, in GPa", "methods_and_checks": ["Plane-wave PAW DFT in VASP 6.6.1 (our patched build, which its runs name), at 0 K, without vibrations or spin–orbit coupling. A periodic bicrystal is stretched along its boundaries' normal, with its width held at the bulk's and no shear strain, and its atoms are relaxed at each step. The strength is the highest normal stress on that path. r²SCAN, PBEsol and RPBE each have a path of their own, on their own lattice and with their own random shaking. The cell is too small for a crack or a dislocation to start locally, so this is an ideal strength, far above a real one. In our tests, other shaking and a finer k-mesh changed 15 strengths of six boundaries by a median 2%, but one by over 10% (Cu with Bi), and moved Cu's stresses before the peak by up to 9% of its strength, and Al's by about 5%. Merely rerunning an Ir boundary that rearranges changed its strength by up to 12%. Doubling the cell's narrow side lowered the strength of Mo's Σ5 (310) by 11%, and made the Σ3 (111) of Mo and W give way sooner too, but didn't change that of NiAl's Σ5 (310). A second code, our DFT code, with the unstretched cell's height and shear relaxed, gave seven r²SCAN strengths from 5% lower to 0.5% higher. Ideal strengths of grain boundaries have no lab check, as real ones fail from flaws at far lower stresses."], "members": [{"member": "MoSi2", "r²SCAN": 41.0, "PBEsol": 39.0, "RPBE": 35.1}, {"member": "WSi2", "r²SCAN": 41.2, "PBEsol": 38.4, "RPBE": 34.8}], "agreement": {"margin": 2.1, "all methods": {"on_each_member's_sign": {"agree": 2, "disagree": 0}, "on_each_pair's_order": {"agree": 0, "disagree": 0, "too_close_to_tell": 1}}, "PBEsol against r²SCAN": {"on_each_member's_sign": {"agree": 2, "disagree": 0}, "on_each_pair's_order": {"agree": 0, "disagree": 0, "too_close_to_tell": 1}, "mean_difference": -2.4, "mean_absolute_difference_as_percent_of_the_mean_size": 5.8, "mean_absolute_difference_in_changes_between_members_as_percent_of_their_mean_size": null}, "RPBE against r²SCAN": {"on_each_member's_sign": {"agree": 2, "disagree": 0}, "on_each_pair's_order": {"agree": 0, "disagree": 0, "too_close_to_tell": 1}, "mean_difference": -6.15, "mean_absolute_difference_as_percent_of_the_mean_size": 15.0, "mean_absolute_difference_in_changes_between_members_as_percent_of_their_mean_size": null}}}, {"quantity": "its change from that of the perfect crystal, or of the weaker grain where they differ, in per cent", "methods_and_checks": ["Plane-wave PAW DFT in VASP 6.6.1 (our patched build, which its runs name), at 0 K, without vibrations or spin–orbit coupling. A periodic bicrystal is stretched along its boundaries' normal, with its width held at the bulk's and no shear strain, and its atoms are relaxed at each step. The strength is the highest normal stress on that path. r²SCAN, PBEsol and RPBE each have a path of their own, on their own lattice and with their own random shaking. The cell is too small for a crack or a dislocation to start locally, so this is an ideal strength, far above a real one. In our tests, other shaking and a finer k-mesh changed 15 strengths of six boundaries by a median 2%, but one by over 10% (Cu with Bi), and moved Cu's stresses before the peak by up to 9% of its strength, and Al's by about 5%. Merely rerunning an Ir boundary that rearranges changed its strength by up to 12%. Doubling the cell's narrow side lowered the strength of Mo's Σ5 (310) by 11%, and made the Σ3 (111) of Mo and W give way sooner too, but didn't change that of NiAl's Σ5 (310). A second code, our DFT code, with the unstretched cell's height and shear relaxed, gave seven r²SCAN strengths from 5% lower to 0.5% higher. Ideal strengths of grain boundaries have no lab check, as real ones fail from flaws at far lower stresses."], "members": [{"member": "MoSi2", "r²SCAN": -6.0, "PBEsol": -8.7, "RPBE": -8.7}, {"member": "WSi2", "r²SCAN": -9.7, "PBEsol": -11.9, "RPBE": -12.2}], "agreement": {"margin": 10.0, "all methods": {"on_each_member's_sign": {"agree": 0, "disagree": 0, "too_close_to_tell": 2}, "on_each_pair's_order": {"agree": 0, "disagree": 0, "too_close_to_tell": 1}}, "PBEsol against r²SCAN": {"on_each_member's_sign": {"agree": 0, "disagree": 0, "too_close_to_tell": 2}, "on_each_pair's_order": {"agree": 0, "disagree": 0, "too_close_to_tell": 1}, "mean_difference": -2.45, "mean_absolute_difference_as_percent_of_the_mean_size": null, "mean_absolute_difference_in_changes_between_members_as_percent_of_their_mean_size": null}, "RPBE against r²SCAN": {"on_each_member's_sign": {"agree": 0, "disagree": 0, "too_close_to_tell": 2}, "on_each_pair's_order": {"agree": 0, "disagree": 0, "too_close_to_tell": 1}, "mean_difference": -2.6, "mean_absolute_difference_as_percent_of_the_mean_size": null, "mean_absolute_difference_in_changes_between_members_as_percent_of_their_mean_size": null}}}]}